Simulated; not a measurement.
{"formula": "BaCuF5", "space_group": "C2/m", "property": "refractive index and optical absorption", "method": {"name": "r²SCAN by independent particles, moved to HSE06's gap, without excitons, local fields, phonons or spin–orbit coupling", "program": "dft", "known_error": "We have no test on magnets, and in our tests on 54 other crystals with direct gaps over 1.2 eV, it missed the refractive index measured below the gap by 3% on average."}, "notes": ["The onsets share the error of HSE06's gap. In our tests on 44 magnetic insulators of 3d metals, HSE06 missed the measured gap, mostly an edge of absorption, by 0.7 eV on average, and was usually too wide.", "The remaining notes are on the crystal's structure and ground state.", "r²SCAN can choose the wrong magnetic order, or give one to a crystal that really has none."], "caution": "Some of these results are doubtful; see the notes after them.", "values": {"refractive_index_at_long_wavelengths": 1.74, "electronic_permittivity": 3.02, "refractive_index_at_589_nm": 1.8, "refractive_index_at_589_nm_by_polarisation": {"nearly perpendicular to the bc plane": 1.68, "at 3° from c": 1.76, "along b": 1.96}, "birefringence_at_long_wavelengths": 0.216, "birefringence_at_589_nm": 0.286, "abbe_number": 14, "onset_of_direct_absorption_at_1_per_μm_eV": 3.32, "onset_above_band_gap_eV": 0.07, "onset_of_direct_absorption_at_10_per_μm_eV": 3.96, "direct_absorption_at_589_nm_per_μm": 0, "efficiency_of_an_ideal_solar_cell_0.5_μm_thick_by_direct_absorption_percent": 1.3}, "structure": {"cell": {"a": 8.918, "b": 3.942, "c": 5.884, "beta": 113.29}, "sites": [["Ba", "2a", 0, 0, 0], ["Cu", "2d", 0, 0.5, 0.5], ["F", "2c", 0, 0, 0.5], ["F", "4i", 0.3372, 0, 0.1781], ["F", "4i", 0.3609, 0, 0.6664]], "relaxed_in": "r²SCAN", "starting_structure": "a guess, made by putting other elements into another crystal's structure, and relaxing or resizing it with learned potentials"}, "ground_state": {"method": "r²SCAN", "program": "dft", "energy_above_hull_meV_per_atom": 25, "magnetic_order": "antiferromagnetic"}, "notes_on_the_results": {"notes": ["Every transition is moved up by 2.18 eV, which makes the least direct gap 3.32 eV, as in HSE06. The band gap in HSE06 is 3.26 eV, and without phonons nothing is absorbed between the two.", "The transition across r²SCAN's least direct gap is forbidden or nearly so: its Kane energy 2|p|²/m is under 0.01 eV. No transition at that point up to 3.0 eV higher has a mean Kane energy of 1 eV.", "Some polarisation reaches 1 per μm at 3.32 eV, but from 3.61 to 3.84 eV none does, and only at 4.05 eV do they all. The first polarisation lies at 3° from b and the last at 5° from c, 89° apart. In between, the strongest absorption falls back to 0.00 per μm, at 3.73 eV.", "Up to 10 eV, the mean ε₂, smoothed by 0.1 eV, has peaks of 4.1 at 4.3 eV, 1.9 at 7.1 eV and 0.56 at 7.9 eV.", "The shift exceeds the gap that it corrects, so the strength of the absorption near the edge is uncertain. Where that absorption is strong, the index is uncertain too, even at long wavelengths. In a magnet one shift for all transitions is crude, and those within an ion's own shell, which colour many such crystals, are missing.", "A weaker band lies below the main absorption, and the onset at 1 per μm may be either's.", "The remaining notes are on the crystal's structure and ground state.", "The crystal's relaxation began in space group C2/c with 14 atoms in the primitive cell, and ended within 0.03 Å of the higher symmetry of space group C2/m.", "Without a U, the gap in r²SCAN of a compound with moments on an open d shell can be several times too narrow."]}, "run_times": {"this_property": ["HSE06 single point with band energies (14 atoms, 45 k-points, bands at 10 k-points, spin-polarised): 31 s on 16 vCPUs (AMD EPYC).", "r²SCAN single point with independent-particle optics (14 atoms, 240 k-points, 116 bands, k·p interpolation between the k-points, spin-polarised): 56 s on 16 vCPUs (AMD EPYC).", "r²SCAN single point with independent-particle optics (14 atoms, 240 k-points, 1 k-point for the optics, 29 empty bands, spin-polarised): 39 s on 16 vCPUs (AMD EPYC).", "Together these used 34 vCPU-minutes."]}}